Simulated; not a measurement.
{"material": "Cmce Ga(100) on F-43m BP(110)", "family": "metals on semiconductors and insulators", "design": {"substrate": "BP", "film": "Ga", "fit": 1}, "method": "One abrupt interface between two stoichiometric slabs in vacuum, at 0 K, with the film strained to the substrate. Indices are on the axes of each space group's standard setting. Each crystal was relaxed beforehand in r²SCAN+rVV10 in VASP. The learned potential PET-MAD ranked its faces and endings, and with D3 chose the arrangement, and but for magnetic metals and some other magnets set the film's thinning and inner displacements and each slab's far face, which DFT holds as they are. r²SCAN+rVV10 in our DFT code (PAW, 480 eV, dipole correction) relaxed up to 6 Å on each side of the interface, and the same atoms of each slab alone, for up to three pairs of endings. The values are those of the pair with the highest work of separation less the cost of its two cuts, which is the potential's less what the bare slabs gain in DFT. Band edges are those of the unstrained bulk crystals in HSE06, plus any spin–orbit shift from r²SCAN in VASP, lined up by the atoms' potentials in each slab's middle, and followed to the interface along any field there.", "check_against_measurements": {"summary": "The barriers were compared with published measurements on 249 pairs, whatever face was measured and with a pair's two barriers related by its measured gap, and were 0.45 eV off for electrons and 0.53 for holes (root mean square), with the largest misses on wide gaps. Their differences between two substrates under one metal beat predicting none, though for electrons only narrowly without the gaps of over 5 eV, but those between two metals on one substrate didn't: they were 0.44 eV off against 0.38, though 70% of those measured at 0.2 eV or more had the right sign. The works were compared with those of 62 pairs, mostly from liquid drops on ceramics or glass and then raised by 28% (the median by which the solid metals' calculated surface energies exceed their liquids' measured surface tensions), and were 0.76 J/m² too high on average, most of all on nitrides, SiC and diamond, and their differences were worse than predicting none (1.04 against 0.54 J/m²). The dipole is unchecked. Where two metals' barriers were calculated to differ by 0.65 eV or more, the measured difference was typically a third of that, so a ranking of metals is the calculation's, and may not hold in real contacts. The 25 electron barriers that were calculated at 0.6 eV or less, with 1.5 eV or more for holes, were 0.5 eV too low on average. About a fifth of the library was added after this comparison: most of its magnets, ordered alloys and semimetals, every crystal of over 24 atoms, and those with Pr, Nd or a noble gas. Eleven electron barriers with those metals, seven of them Cr's, were then 0.77 eV off, or 0.43 without Cr on BN, which was 2.2 eV too low. Three more were stopped unfinished.", "properties": {"electron barrier": {"bar": "missed, with an error in a change of substrate of 0.63 eV, against a bar of 0.40 and 1.31 for predicting no change", "least_change_taken_as_resolved": "0.65 eV"}, "hole barrier": {"bar": "missed, with an error in a change of substrate of 0.80 eV, against a bar of 0.40 and 1.71 for predicting no change", "least_change_taken_as_resolved": "0.8 eV"}}, "failed": {"a barrier's change between two metals on one substrate": "an error of 0.44 eV, against a bar of 0.40 and 0.38 for predicting no change", "work of separation": "an error in a change of 1.04 J/m², against a bar of 0.45 and 0.54 for predicting no change"}}, "known_limit": "Against measurements of liquid metals on crystals with a gap, this method's works of separation did worse than predicting no change. They are those of ideal, clean faces, and can be many times the measured ones, above all on diamond, SiC and nitrides. Our DFT code often warns that a k-mesh, which is shifted off Γ, lacks the crystal's symmetry. For 107 bulk crystals with that warning, the HSE06 gaps were within 0.1 eV of VASP's. Its effect on the slabs is untested.", "warnings": ["Nothing tests how far the two crystals would react in time, or whether this interface could be grown. Other faces, endings or oxygen contents can give very different values."], "caution": "Some of these results are doubtful; see the notes after them.", "substrate": {"formula": "BP", "space_group": "F-43m", "lattice_lengths_A": [4.527, 4.527, 4.527], "face": "(110)", "cells_in_the_ending": 1, "outer_planes_before_relaxing": "BP, BP at 1.6 Å", "on_the_relaxed_bare_face": "each element's outermost atom lies at a depth of 0.0 Å for P and 0.5 Å for B", "hse06_gap_eV": 1.95, "r2scan_rvv10_gap_without_spin_orbit_coupling_eV": 1.38, "spin_orbit_coupling_included": false, "bare_ionisation_energy_eV": 6.09, "bare_electron_affinity_eV": 4.14}, "film": {"formula": "Ga", "space_group": "Cmce", "lattice_lengths_A": [4.465, 7.564, 4.483], "face": "(100)", "cells_in_the_ending": 1, "outer_planes_before_relaxing": "Ga₄, Ga₄ at 2.2 Å", "note": "The lattice lengths are the unstrained crystal's, and the bare levels the strained film's.", "bare_work_function_eV": 4.48}, "fit": "3 cells of Ga(100) on 7 of BP(110), with [001] along [001], in 101.4 Å² and 268 atoms; the film is strained by +1.0% and −1.2% in the plane and +0.0% along its normal", "values": {"electron_barrier_eV": 1.42, "hole_barrier_eV": 0.53, "work_of_separation_J_per_m2": 1.46, "shortest_distance_across_A": 2.13, "interface_dipole_eV": -1.07}, "standard_errors": {}, "definitions": {"electron_barrier_eV": "The substrate's conduction edge less the Fermi level.", "hole_barrier_eV": "The Fermi level less the substrate's valence edge.", "work_of_separation_J_per_m2": "The energy to part the interface into two relaxed slabs, with the film still strained.", "shortest_distance_across_A": "The shortest distance between an atom of the substrate and one of the film.", "interface_dipole_eV": "How far joining raises the film's levels against the substrate's, from where a common vacuum level puts them."}, "search": ["the learned potential PET-MAD, with D3's dispersion, relaxed 32 placings, and has a work of separation of 1.59 J/m² for this one", "BP ends, before relaxing and in one cell of its face, in BP, BP at 1.6 Å", "Ga ends, before relaxing and in one cell of its face, in Ga₄, Ga₄ at 2.2 Å"], "other_endings": [], "bonding": "shortest distance across 2.13 Å (Ga–B, the film's atom first); contacts within 1.17 times their covalent radii and 0.7 Å of both atoms' shortest: Ga–B 6.9 per nm² at 2.13–2.23 Å, Ga–P 6.9 per nm² at 2.37–2.54 Å", "structure": {"cell_A": [[0.0, 4.527, 0.0], [-22.407, 0.0, 0.0], [0.0, 0.0, 48.0]], "symbols": "B P B P B P B P B P B P B P B P B P B P B P B P B P B P B P B P B P B P B P B P B P B P B P B P B P B P B P B P B P B P B P B P B P B P B P B P B P B P B P B P B P B P B P B P B P B P B P B P B P B P B P B P B P B P B P B P B P B P B P B P B P B P B P B P B P B P B P B P B P B P B P B P B P B P B P B P B P B P B P B P B P B P B P B P B P B P B P B P B P B P B P B P B P B P B P B P B P B P Ga Ga Ga Ga Ga Ga Ga Ga Ga Ga Ga Ga Ga Ga Ga Ga Ga Ga Ga Ga Ga Ga Ga Ga Ga Ga Ga Ga Ga Ga Ga Ga Ga Ga Ga Ga Ga Ga Ga Ga Ga Ga Ga Ga Ga Ga Ga Ga Ga Ga Ga Ga Ga Ga Ga Ga Ga Ga Ga Ga Ga Ga Ga Ga Ga Ga Ga Ga Ga Ga Ga Ga", "substrate_atoms": 196, "positions_from_the_learned_potential_A": [[-17.6, 2.03, 7.41], [-19.21, 1.09, 6.94], [-19.21, 0.0, 8.66], [-17.61, 3.43, 8.68], [-17.6, 2.26, 10.29], [-19.21, 1.13, 10.28], [-19.21, 0.0, 11.89], [-17.61, 3.4, 11.89], [-17.61, 2.26, 13.49], [-19.21, 1.13, 13.49], [-19.21, 0.0, 15.09], [-17.61, 3.4, 15.09], [-17.61, 2.26, 16.69], [-19.21, 1.13, 16.69], [-19.21, 0.0, 18.29], [-17.61, 3.4, 18.29], [-17.61, 2.26, 19.89], [-19.21, 1.13, 19.89], [-19.21, 0.0, 21.49], [-17.61, 3.4, 21.49], [-17.61, 2.26, 23.08], [-19.21, 1.13, 23.09], [-19.21, 4.53, 24.68], [-17.6, 3.4, 24.68], [-17.6, 2.27, 26.27], [-19.2, 1.15, 26.28], [-19.21, 4.48, 27.79], [-17.59, 3.44, 27.84], [-14.4, 2.03, 7.41], [-16.0, 1.09, 6.94], [-16.01, 0.0, 8.66], [-14.4, 3.43, 8.68], [-14.4, 2.26, 10.29], [-16.0, 1.13, 10.28], [-16.01, 0.0, 11.89], [-14.4, 3.4, 11.89], [-14.4, 2.26, 13.49], [-16.01, 1.13, 13.49], [-16.01, 0.0, 15.09], [-14.4, 3.4, 15.09], [-14.4, 2.26, 16.69], [-16.01, 1.13, 16.69], [-16.01, 0.0, 18.29], [-14.4, 3.4, 18.29], [-14.4, 2.26, 19.89], [-16.01, 1.13, 19.89], [-16.01, 0.0, 21.49], [-14.4, 3.4, 21.49], [-14.4, 2.27, 23.08], [-16.0, 1.14, 23.08], [-16.01, 0.01, 24.68], [-14.4, 3.42, 24.67], [-14.4, 2.26, 26.25], [-16.0, 1.16, 26.28], [-15.99, 0.01, 27.82], [-14.39, 3.46, 27.77], [-11.2, 2.03, 7.41], [-12.8, 1.09, 6.94], [-12.8, 0.0, 8.66], [-11.2, 3.43, 8.68], [-11.2, 2.26, 10.29], [-12.8, 1.13, 10.28], [-12.8, 0.0, 11.89], [-11.2, 3.4, 11.89], [-11.2, 2.26, 13.49], [-12.8, 1.13, 13.49], [-12.8, 0.0, 15.09], [-11.2, 3.4, 15.09], [-11.2, 2.26, 16.69], [-12.8, 1.13, 16.69], [-12.8, 0.0, 18.29], [-11.2, 3.4, 18.29], [-11.2, 2.26, 19.89], [-12.8, 1.13, 19.89], [-12.8, 0.0, 21.49], [-11.2, 3.4, 21.49], [-11.2, 2.27, 23.09], [-12.8, 1.14, 23.08], [-12.79, 0.02, 24.68], [-11.19, 3.42, 24.69], [-11.17, 2.3, 26.3], [-12.78, 1.19, 26.27], [-12.8, 0.01, 27.76], [-11.17, 3.52, 27.88], [-8.0, 2.03, 7.41], [-9.6, 1.09, 6.94], [-9.6, 0.0, 8.66], [-8.0, 3.43, 8.68], [-8.0, 2.26, 10.29], [-9.6, 1.13, 10.28], [-9.6, 0.0, 11.89], [-8.0, 3.4, 11.89], [-8.0, 2.26, 13.49], [-9.6, 1.13, 13.49], [-9.6, 0.0, 15.09], [-8.0, 3.4, 15.09], [-8.0, 2.26, 16.69], [-9.6, 1.13, 16.69], [-9.6, 0.0, 18.29], [-8.0, 3.4, 18.29], [-8.0, 2.26, 19.89], [-9.6, 1.13, 19.89], [-9.6, 0.0, 21.49], [-8.0, 3.4, 21.49], [-8.0, 2.26, 23.08], [-9.6, 1.14, 23.08], [-9.59, 0.01, 24.68], [-8.0, 3.4, 24.68], [-7.99, 2.27, 26.27], [-9.58, 1.16, 26.28], [-9.54, 0.05, 27.87], [-8.03, 3.37, 27.91], [-4.8, 2.03, 7.41], [-6.4, 1.09, 6.94], [-6.4, 0.0, 8.66], [-4.8, 3.43, 8.68], [-4.8, 2.26, 10.29], [-6.4, 1.13, 10.28], [-6.4, 0.0, 11.89], [-4.8, 3.4, 11.89], [-4.8, 2.26, 13.49], [-6.4, 1.13, 13.49], [-6.4, 0.0, 15.09], [-4.8, 3.4, 15.09], [-4.8, 2.26, 16.69], [-6.4, 1.13, 16.69], [-6.4, 0.0, 18.29], [-4.8, 3.4, 18.29], [-4.8, 2.26, 19.89], [-6.4, 1.13, 19.89], [-6.4, 0.0, 21.49], [-4.8, 3.4, 21.49], [-4.8, 2.26, 23.09], [-6.4, 1.13, 23.09], [-6.4, 4.51, 24.68], [-4.81, 3.37, 24.7], [-4.83, 2.22, 26.29], [-6.42, 1.09, 26.29], [-6.41, 4.48, 27.89], [-4.88, 3.29, 27.92], [-1.6, 2.03, 7.41], [-3.2, 1.09, 6.94], [-3.2, 0.0, 8.66], [-1.6, 3.43, 8.68], [-1.6, 2.26, 10.29], [-3.2, 1.13, 10.28], [-3.2, 0.0, 11.89], [-1.6, 3.4, 11.89], [-1.6, 2.26, 13.49], [-3.2, 1.13, 13.49], [-3.2, 0.0, 15.09], [-1.6, 3.4, 15.09], [-1.6, 2.26, 16.69], [-3.2, 1.13, 16.69], [-3.2, 0.0, 18.29], [-1.6, 3.4, 18.29], [-1.6, 2.26, 19.89], [-3.2, 1.13, 19.89], [-3.2, 0.0, 21.49], [-1.6, 3.4, 21.49], [-1.61, 2.25, 23.1], [-3.21, 1.12, 23.11], [-3.22, 4.5, 24.72], [-1.62, 3.37, 24.71], [-1.63, 2.21, 26.32], [-3.24, 1.08, 26.37], [-3.25, 4.4, 27.95], [-1.59, 3.4, 27.9], [-20.81, 2.03, 7.41], [-22.41, 1.09, 6.94], [-22.41, 0.0, 8.66], [-20.81, 3.43, 8.68], [-20.81, 2.26, 10.29], [-22.41, 1.13, 10.28], [0.0, 0.0, 11.89], [-20.81, 3.4, 11.89], [-20.81, 2.26, 13.49], [0.0, 1.13, 13.49], [0.0, 0.0, 15.09], [-20.81, 3.4, 15.09], [-20.81, 2.26, 16.69], [0.0, 1.13, 16.69], [0.0, 0.0, 18.29], [-20.81, 3.4, 18.29], [-20.81, 2.26, 19.89], [0.0, 1.13, 19.89], [0.0, 0.0, 21.49], [-20.81, 3.4, 21.49], [-20.81, 2.25, 23.08], [-0.01, 1.12, 23.09], [-0.02, 4.51, 24.69], [-20.81, 3.39, 24.67], [-20.82, 2.22, 26.23], [-0.02, 1.12, 26.29], [-22.41, 4.48, 27.82], [-20.81, 3.39, 27.76], [-12.21, 1.52, 41.05], [-7.24, 2.02, 41.06], [-10.97, 3.78, 41.05], [-8.47, 4.28, 41.06], [-8.57, 1.29, 38.79], [-10.87, 2.23, 38.79], [-7.14, 3.55, 38.8], [-12.31, 4.49, 38.8], [-12.29, 1.37, 36.58], [-7.16, 2.14, 36.58], [-10.9, 3.65, 36.58], [-8.54, 4.39, 36.58], [-8.41, 1.34, 34.21], [-10.76, 2.13, 34.42], [-7.14, 3.58, 34.3], [-12.24, 4.35, 34.39], [-12.2, 1.42, 32.27], [-7.35, 2.2, 31.55], [-10.8, 3.74, 32.21], [-8.42, 4.43, 31.97], [-8.9, 1.48, 29.43], [-11.19, 2.49, 30.03], [-5.87, 1.47, 29.35], [-12.91, 0.65, 29.79], [-4.74, 1.52, 41.05], [-22.18, 2.02, 41.06], [-3.5, 3.78, 41.05], [-1.0, 4.28, 41.06], [-1.11, 1.29, 38.79], [-3.4, 2.23, 38.79], [-22.07, 3.55, 38.8], [-4.84, 4.49, 38.8], [-4.82, 1.37, 36.58], [-22.1, 2.14, 36.58], [-3.43, 3.65, 36.58], [-1.07, 4.39, 36.58], [-1.2, 1.29, 34.37], [-3.5, 2.26, 34.27], [-22.18, 3.59, 34.36], [-4.86, 0.02, 34.25], [-4.93, 1.44, 31.86], [-22.18, 2.02, 32.2], [-3.58, 3.62, 31.97], [-1.1, 4.3, 32.04], [-22.13, 0.58, 29.85], [-1.59, 2.5, 30.11], [-20.69, 2.77, 30.08], [-3.3, 0.73, 29.92], [-19.68, 1.52, 41.05], [-14.71, 2.02, 41.06], [-18.44, 3.78, 41.05], [-15.94, 4.28, 41.06], [-16.04, 1.29, 38.79], [-18.34, 2.23, 38.79], [-14.61, 3.55, 38.8], [-19.78, 4.49, 38.8], [-19.75, 1.37, 36.58], [-14.63, 2.14, 36.58], [-18.37, 3.65, 36.58], [-16.01, 4.39, 36.58], [-16.05, 1.34, 34.43], [-18.35, 2.17, 34.44], [-14.62, 3.66, 34.4], [-19.82, 4.37, 34.41], [-19.71, 1.52, 32.38], [-14.62, 1.92, 32.39], [-18.4, 3.79, 32.06], [-15.93, 4.16, 32.06], [-15.73, 0.87, 29.81], [-17.68, 2.42, 30.0], [-14.16, 2.99, 30.12], [-19.41, 0.53, 29.87]], "relaxed_positions_A": [[-17.6, 2.03, 7.41], [-19.21, 1.09, 6.94], [-19.21, 0.0, 8.66], [-17.61, 3.43, 8.68], [-17.6, 2.26, 10.29], [-19.21, 1.13, 10.28], [-19.21, 0.0, 11.89], [-17.61, 3.4, 11.89], [-17.61, 2.26, 13.49], [-19.21, 1.13, 13.49], [-19.21, 0.0, 15.09], [-17.61, 3.4, 15.09], [-17.61, 2.26, 16.69], [-19.21, 1.13, 16.69], [-19.21, 0.0, 18.29], [-17.61, 3.4, 18.29], [-17.61, 2.26, 19.89], [-19.21, 1.13, 19.89], [-19.21, 0.0, 21.49], [-17.61, 3.4, 21.49], [-17.61, 2.27, 23.09], [-19.21, 1.13, 23.09], [-19.2, 4.53, 24.69], [-17.6, 3.4, 24.68], [-17.59, 2.27, 26.28], [-19.2, 1.15, 26.29], [-19.2, 4.5, 27.82], [-17.59, 3.44, 27.85], [-14.4, 2.03, 7.41], [-16.0, 1.09, 6.94], [-16.01, 0.0, 8.66], [-14.4, 3.43, 8.68], [-14.4, 2.26, 10.29], [-16.0, 1.13, 10.28], [-16.01, 0.0, 11.89], [-14.4, 3.4, 11.89], [-14.4, 2.26, 13.49], [-16.01, 1.13, 13.49], [-16.01, 0.0, 15.09], [-14.4, 3.4, 15.09], [-14.4, 2.26, 16.69], [-16.01, 1.13, 16.69], [-16.01, 0.0, 18.29], [-14.4, 3.4, 18.29], [-14.4, 2.26, 19.89], [-16.01, 1.13, 19.89], [-16.01, 0.0, 21.49], [-14.4, 3.4, 21.49], [-14.4, 2.27, 23.09], [-16.0, 1.14, 23.09], [-16.0, 0.01, 24.69], [-14.4, 3.42, 24.68], [-14.4, 2.26, 26.25], [-16.0, 1.15, 26.29], [-15.98, -0.0, 27.85], [-14.39, 3.45, 27.78], [-11.2, 2.03, 7.41], [-12.8, 1.09, 6.94], [-12.8, 0.0, 8.66], [-11.2, 3.43, 8.68], [-11.2, 2.26, 10.29], [-12.8, 1.13, 10.28], [-12.8, 0.0, 11.89], [-11.2, 3.4, 11.89], [-11.2, 2.26, 13.49], [-12.8, 1.13, 13.49], [-12.8, 0.0, 15.09], [-11.2, 3.4, 15.09], [-11.2, 2.26, 16.69], [-12.8, 1.13, 16.69], [-12.8, 0.0, 18.29], [-11.2, 3.4, 18.29], [-11.2, 2.26, 19.89], [-12.8, 1.13, 19.89], [-12.8, 0.0, 21.49], [-11.2, 3.4, 21.49], [-11.2, 2.27, 23.1], [-12.8, 1.14, 23.08], [-12.79, 0.03, 24.69], [-11.19, 3.42, 24.7], [-11.17, 2.31, 26.31], [-12.78, 1.19, 26.28], [-12.8, 0.02, 27.78], [-11.17, 3.54, 27.89], [-8.0, 2.03, 7.41], [-9.6, 1.09, 6.94], [-9.6, 0.0, 8.66], [-8.0, 3.43, 8.68], [-8.0, 2.26, 10.29], [-9.6, 1.13, 10.28], [-9.6, 0.0, 11.89], [-8.0, 3.4, 11.89], [-8.0, 2.26, 13.49], [-9.6, 1.13, 13.49], [-9.6, 0.0, 15.09], [-8.0, 3.4, 15.09], [-8.0, 2.26, 16.69], [-9.6, 1.13, 16.69], [-9.6, 0.0, 18.29], [-8.0, 3.4, 18.29], [-8.0, 2.26, 19.89], [-9.6, 1.13, 19.89], [-9.6, 0.0, 21.49], [-8.0, 3.4, 21.49], [-8.0, 2.26, 23.08], [-9.6, 1.14, 23.09], [-9.59, 0.02, 24.69], [-8.0, 3.4, 24.68], [-7.99, 2.28, 26.27], [-9.58, 1.17, 26.29], [-9.54, 0.07, 27.89], [-8.03, 3.38, 27.91], [-4.8, 2.03, 7.41], [-6.4, 1.09, 6.94], [-6.4, 0.0, 8.66], [-4.8, 3.43, 8.68], [-4.8, 2.26, 10.29], [-6.4, 1.13, 10.28], [-6.4, 0.0, 11.89], [-4.8, 3.4, 11.89], [-4.8, 2.26, 13.49], [-6.4, 1.13, 13.49], [-6.4, 0.0, 15.09], [-4.8, 3.4, 15.09], [-4.8, 2.26, 16.69], [-6.4, 1.13, 16.69], [-6.4, 0.0, 18.29], [-4.8, 3.4, 18.29], [-4.8, 2.26, 19.89], [-6.4, 1.13, 19.89], [-6.4, 0.0, 21.49], [-4.8, 3.4, 21.49], [-4.8, 2.26, 23.09], [-6.4, 1.13, 23.09], [-6.4, 4.51, 24.68], [-4.81, 3.37, 24.71], [-4.83, 2.22, 26.3], [-6.42, 1.1, 26.29], [-6.41, 4.49, 27.9], [-4.88, 3.3, 27.94], [-1.6, 2.03, 7.41], [-3.2, 1.09, 6.94], [-3.2, 0.0, 8.66], [-1.6, 3.43, 8.68], [-1.6, 2.26, 10.29], [-3.2, 1.13, 10.28], [-3.2, 0.0, 11.89], [-1.6, 3.4, 11.89], [-1.6, 2.26, 13.49], [-3.2, 1.13, 13.49], [-3.2, 0.0, 15.09], [-1.6, 3.4, 15.09], [-1.6, 2.26, 16.69], [-3.2, 1.13, 16.69], [-3.2, 0.0, 18.29], [-1.6, 3.4, 18.29], [-1.6, 2.26, 19.89], [-3.2, 1.13, 19.89], [-3.2, 0.0, 21.49], [-1.6, 3.4, 21.49], [-1.61, 2.26, 23.1], [-3.21, 1.12, 23.11], [-3.21, 4.51, 24.73], [-1.62, 3.37, 24.73], [-1.63, 2.22, 26.34], [-3.24, 1.08, 26.37], [-3.25, 4.41, 27.96], [-1.59, 3.4, 27.92], [-20.81, 2.03, 7.41], [-22.41, 1.09, 6.94], [-22.41, 0.0, 8.66], [-20.81, 3.43, 8.68], [-20.81, 2.26, 10.29], [-22.41, 1.13, 10.28], [0.0, 0.0, 11.89], [-20.81, 3.4, 11.89], [-20.81, 2.26, 13.49], [0.0, 1.13, 13.49], [0.0, 0.0, 15.09], [-20.81, 3.4, 15.09], [-20.81, 2.26, 16.69], [0.0, 1.13, 16.69], [0.0, 0.0, 18.29], [-20.81, 3.4, 18.29], [-20.81, 2.26, 19.89], [0.0, 1.13, 19.89], [0.0, 0.0, 21.49], [-20.81, 3.4, 21.49], [-20.81, 2.26, 23.08], [-0.01, 1.12, 23.1], [-0.02, 4.51, 24.71], [-20.81, 3.39, 24.68], [-20.81, 2.23, 26.24], [-0.01, 1.13, 26.31], [-22.4, 4.48, 27.84], [-20.8, 3.39, 27.78], [-12.22, 1.5, 41.07], [-7.26, 1.99, 41.08], [-10.98, 3.76, 41.07], [-8.48, 4.26, 41.08], [-8.59, 1.27, 38.82], [-10.88, 2.21, 38.81], [-7.15, 3.53, 38.83], [-12.32, 4.47, 38.83], [-12.3, 1.35, 36.61], [-7.17, 2.12, 36.6], [-10.92, 3.63, 36.6], [-8.56, 4.37, 36.61], [-8.44, 1.28, 34.22], [-10.75, 2.18, 34.43], [-7.14, 3.53, 34.34], [-12.25, 4.41, 34.42], [-12.21, 1.43, 32.27], [-7.38, 2.15, 31.58], [-10.84, 3.73, 32.23], [-8.46, 4.37, 31.99], [-8.85, 1.52, 29.43], [-11.19, 2.47, 30.03], [-5.88, 1.47, 29.37], [-12.91, 0.63, 29.82], [-4.75, 1.5, 41.07], [-22.2, 1.99, 41.08], [-3.51, 3.76, 41.07], [-1.01, 4.26, 41.08], [-1.12, 1.27, 38.82], [-3.41, 2.21, 38.81], [-22.09, 3.53, 38.83], [-4.85, 4.47, 38.83], [-4.83, 1.35, 36.61], [-22.11, 2.12, 36.6], [-3.45, 3.63, 36.6], [-1.09, 4.37, 36.61], [-1.26, 1.18, 34.37], [-3.48, 2.29, 34.28], [-22.16, 3.47, 34.39], [-4.89, 0.05, 34.28], [-4.94, 1.44, 31.89], [-22.15, 1.95, 32.24], [-3.57, 3.62, 31.99], [-1.07, 4.23, 32.07], [-22.12, 0.56, 29.89], [-1.53, 2.44, 30.12], [-20.73, 2.74, 30.07], [-3.35, 0.78, 29.93], [-19.69, 1.5, 41.07], [-14.73, 1.99, 41.08], [-18.45, 3.76, 41.07], [-15.95, 4.26, 41.08], [-16.06, 1.27, 38.82], [-18.35, 2.21, 38.81], [-14.62, 3.53, 38.83], [-19.79, 4.47, 38.83], [-19.77, 1.35, 36.61], [-14.64, 2.12, 36.6], [-18.39, 3.63, 36.6], [-16.03, 4.37, 36.61], [-16.09, 1.25, 34.44], [-18.33, 2.24, 34.4], [-14.6, 3.59, 34.45], [-19.86, 4.43, 34.46], [-19.7, 1.47, 32.36], [-14.6, 1.92, 32.44], [-18.4, 3.75, 32.09], [-15.91, 4.19, 32.12], [-15.71, 0.87, 29.84], [-17.66, 2.4, 29.98], [-14.19, 2.97, 30.11], [-19.38, 0.49, 29.91]], "largest_force_eV_per_A": 0.018}, "notes_on_the_results": {"warnings": ["Alone, the slab of BP has states deep in its gap, as a face that isn't fully reconstructed does. Its bare levels, the dipole and the work may therefore be far from a real surface's, and so may the line-up where the crystals hardly bond.", "The joined cell has rearranged, moving an atom of Ga in Ga by 2.8 Å, and another search could end elsewhere."]}, "run_times": ["structure search with the learned potential PET-MAD and D3 (268 atoms): 791 s on 16 vCPUs (Intel Xeon).", "r²SCAN+rVV10 potentials and edges of a bulk crystal in our DFT code (2 atoms): 6 s on 16 vCPUs (Intel Xeon).", "HSE06 band edges of a bulk crystal in our DFT code (2 atoms): 7 s on 16 vCPUs (Intel Xeon).", "r²SCAN+rVV10 relaxation of a slab in our DFT code, 3 runs (72 to 268 atoms): 123 to 980 s each on 16 vCPUs (Intel Xeon).", "r²SCAN+rVV10 single point of a slab in our DFT code (268 atoms): 215 s on 60 vCPUs (AMD EPYC).", "r²SCAN+rVV10 single point of a slab in our DFT code, 2 runs (72 to 196 atoms): 206 to 478 s each on 16 vCPUs (Intel Xeon)."]}